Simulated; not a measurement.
{"property": "how strain changes a point defect's energies", "host": "β-Ga2O3", "formula": "Ga2O3", "defect": "Hf on a site of Ga paired with a vacancy of Ga", "symbol": "Hf_Ga–v_Ga", "method": "Plane-wave PAW DFT, in a supercell of 170 sites with one k-point away from Γ, Gaussian smearing of 0.01 eV and no symmetry, at 0 K and without vibrations, dispersion or spin–orbit coupling. Each charge starts from its own lowest site, structure and spin, which a search of many sites, rebonded shapes and random moves had found in r²SCAN and HSE06, without strain and with an older build. HSE06 relaxed the atoms to 0.005 eV/Å without strain, and to 0.01 at each strain of the series. DD-r²SCAN and r²SCAN each moved the atoms again, without strain. Each method has its own lattice and elastic constants, and its cutoff's middle is 510 eV in HSE06, 570 eV in DD-r²SCAN and 570 eV in r²SCAN. DD-r²SCAN is a dielectric-dependent global hybrid on r²SCAN, whose 26.5% of exact exchange is the inverse of r²SCAN's optical permittivity. G₀W₀ gives only the slope of the host's gap, on r²SCAN's orbitals and lattice and among 4×2×2 k-points, and warned that its gap or screening isn't converged. Each relaxed cell was searched for lower electronic states, with an open shell's net spin held. A strained one starts from the unstrained structure and magnetic order, so another form may come lower under strain. Dipoles come from the stress less the perfect supercell's, averaged over the defect's own symmetry. Charged formation energies have Kumagai and Oba's correction, with r²SCAN's static permittivity and its slope in the strain. Their dipoles take the band edge's own slope, in place of the program's estimated offset.", "known_error": "Against measurements, and as a share of their mean size, HSE06 missed the volumes of 12 dopants in Si, Ge, GaAs and diamond by 20% on average, the pressure shifts of 16 levels in Si, Ge, GaAs and InP by 19%, and the traceless dipoles of 6 defects in Si and diamond by 26%, with every clear sign right. Most of those levels' shifts are largely the band's own. No other host was checked, and so no oxide or nitride.", "definitions": "Strain and stress are positive in tension. The conventional cell's a lies along x and its b in the plane of x and y, and tensors are listed as xx, yy, zz, yz, xz and xy. The elastic dipole is minus the formation energy's slope in the strain, with the atoms' chemical potentials fixed. The relaxation volume is that energy's slope in the pressure, where 1 Å³ is 6.24 meV/GPa. It's the crystal's change of volume at a fixed number of sites. An atom's listed neighbours are only its nearest, and may leave out bonds that are over about a tenth longer. So these volumes and the series leave out the new site that a vacancy's atom may take elsewhere, which its formation volume and enthalpy would include. A charged defect's values depend on where its electrons go, and have the Fermi level tied to the valence band's top unless they name the conduction band. Where a strain splits either edge, dipoles and slopes take its mean, while the series takes the highest valence state and the lowest conduction one. Under biaxial strain the crystal is a film on the named plane with a free face, and under uniaxial stress a bar along the named direction with free sides, both by linear elasticity. The values hold only for the printed form and its copies under the host's symmetry. Any form on an unlike site or along an unlike bond wasn't strained, though it can lie close in energy and have slopes of the other sign.", "notes": ["By the search it can also take the charge +1, at which it wasn't strained.", "All the methods share a supercell and k-point that needn't have the host's symmetry. Where an unpaired electron has nearly equal orbitals to choose from, that can pick one or turn the dipole."], "host_crystal": {"space_group": "C2/m", "a_b_c_Å": {"HSE06": [12.279, 3.042, 5.808], "DD-r²SCAN": [12.163, 3.017, 5.77], "r²SCAN": [12.256, 3.04, 5.809]}, "β_in_HSE06_degrees": 103.8, "volume_per_atom_Å3": {"HSE06": 10.53, "DD-r²SCAN": 10.28, "r²SCAN": 10.51}, "bulk_modulus_GPa": {"HSE06": 181, "DD-r²SCAN": 197, "r²SCAN": 181}, "elastic_constants_in_HSE06_GPa": {"C11": 246, "C12": 127, "C13": 135, "C15": -19, "C22": 357, "C23": 81, "C25": 14, "C33": 358, "C35": 8, "C44": 52, "C46": 18, "C55": 76, "C66": 99}, "band_gap_eV": {"HSE06": 4.19, "DD-r²SCAN": 5.74, "r²SCAN": 3.02}, "gap_under_pressure_meV_per_GPa": {"HSE06": 46.3, "DD-r²SCAN": 44.7, "r²SCAN": 45.0, "G₀W₀": 53.8}, "dipole_to_add_per_unit_charge_for_the_conduction_band_in_HSE06_eV": [8.4, 7.8, 9.0, 0.0, -0.6, 0.0]}, "states": [{"charge": 0, "net_spin_μB": 2, "structure_in_HSE06": {"point_group_within_0.04_Å": "2/m", "in_words": "One Hf lies between the sites, with 6 O at 2.06 to 2.07 Å. A site of Ga, which in the perfect crystal has 4 neighbours at a mean 1.84 Å, is empty, with 4 O at 1.89 to 1.98 Å from its middle. A second has the same distances. The largest moments, in μB, are 0.88 on O and 0.88 on O.", "nearest_atoms_Å": ["Hf 0.00 0.00 0.00", "O -1.19 0.00 -3.48", "O 0.38 -1.51 -1.35", "O -0.39 -1.51 1.35", "O 1.19 0.00 3.48", "O -0.39 1.51 1.35", "O 0.38 1.51 -1.35", "O -2.06 0.00 -0.22", "O 2.06 0.00 0.21"]}, "Bader_charges_and_volumes_in_HSE06": "Hf +2.78 e and 9.6 Å³; the perfect host's Ga +2.01 e and 7.7 Å³; the perfect host's O -1.34 e and 12.4 Å³", "elastic_dipole_eV": {"HSE06": [6.3, 0.3, 8.0, 0.0, -4.0, 0.0], "DD-r²SCAN": [7.6, 0.8, 7.5, 0.0, -3.9, 0.0], "r²SCAN": [6.2, -0.2, 6.2, 0.0, -4.0, 0.0]}, "relaxation_volume_Å3": {"HSE06": 4.4, "DD-r²SCAN": 4.4, "r²SCAN": 3.7}, "slopes_of_the_formation_energy": {"meV_per_%_of_biaxial_strain": {"(0 0 1)": {"HSE06": -13, "DD-r²SCAN": -30, "r²SCAN": -14}}, "meV_per_%_of_strain_under_uniaxial_stress": {"[1 0 0]": {"HSE06": -23, "DD-r²SCAN": -36, "r²SCAN": -28}}}}, {"charge": -2, "net_spin_μB": 0, "structure_in_HSE06": {"point_group_within_0.1_Å": "2/m", "in_words": "One Hf lies between the sites, with 6 O at 2.03 to 2.08 Å and 4 Ga at 2.92 Å. A site of Ga, which in the perfect crystal has 4 neighbours at a mean 1.84 Å, is empty, with 4 O at 1.90 to 2.01 Å from its middle. A second has the same distances.", "nearest_atoms_Å": ["Hf 0.00 0.00 0.00", "O -0.28 -1.52 1.40", "O 0.28 1.52 -1.39", "O 0.28 -1.52 -1.39", "O -0.27 1.52 1.39", "O -1.89 0.01 -0.75", "O 1.89 -0.01 0.76", "O -2.82 0.00 2.57", "O 2.82 0.01 -2.57", "Ga 1.60 1.56 1.88", "Ga -1.60 -1.56 -1.87", "Ga 1.60 -1.56 1.89", "Ga -1.59 1.56 -1.88"]}, "Bader_charges_and_volumes_in_HSE06": "Hf +2.75 e and 9.6 Å³", "elastic_dipole_eV": {"HSE06": [12.8, 1.7, 15.6, 0.0, 4.0, 0.0], "DD-r²SCAN": [13.2, 1.9, 16.1, 0.0, 4.6, 0.0], "r²SCAN": [12.3, 1.6, 14.4, 0.0, 4.6, 0.0]}, "relaxation_volume_Å3": {"HSE06": 9.3, "DD-r²SCAN": 8.8, "r²SCAN": 8.8}, "relaxation_volume_with_the_Fermi_level_at_the_conduction_band_Å3": {"HSE06": -5.5, "DD-r²SCAN": -5.5, "r²SCAN": -5.6}, "slopes_of_the_formation_energy": {"meV_per_%_of_biaxial_strain": {"(0 0 1)": {"HSE06": -57, "DD-r²SCAN": -56, "r²SCAN": -56}}, "meV_per_%_of_strain_under_uniaxial_stress": {"[1 0 0]": {"HSE06": -87, "DD-r²SCAN": -90, "r²SCAN": -88}}}}], "levels": [{"transition": "(0/-2)", "notes": ["These charges' lowest forms are different centres, on unlike sites, along unlike axes or with their parts exchanged. So this level and its shifts hold only if the defect can move from one to the other."], "above_the_valence_band_eV": {"HSE06": 1.84, "DD-r²SCAN": 2.74, "r²SCAN": 1.01}, "growth_of_its_distance_from_the_valence_band_meV_per_GPa": {"HSE06": 15, "DD-r²SCAN": 13, "r²SCAN": 16}, "growth_of_its_distance_from_the_conduction_band_meV_per_GPa": {"HSE06": 31, "DD-r²SCAN": 31, "r²SCAN": 29}}], "agreement_of_the_methods": "Each of the defect's volumes and slopes has 3 methods. Of the 9 that aren't close to zero, they agree on every sign, and their range is a median 6% of the largest size. They agree on the order of the charges' volumes.", "series_in_HSE06": {"hydrostatic_pressure": {"volume_change_%": [-1.5, 0.0, 1.5], "pressure_GPa": [2.8, 0.0, -2.63], "band_gap_eV": [4.316, 4.19, 4.065], "charge_0": {"change_in_formation_energy_meV": [69, 0, -79], "mean_distance_from_Hf_to_its_6_nearest_O_Å": [2.058, 2.065, 2.072], "mean_distance_from_an_empty_site_of_Ga_to_its_neighbours_Å": [1.892, 1.91, 1.929]}, "charge_-2": {"change_in_formation_energy_meV": [148, 0, -161], "mean_distance_from_Hf_to_its_6_nearest_O_Å": [2.058, 2.064, 2.069], "mean_distance_from_an_empty_site_of_Ga_to_its_neighbours_Å": [1.928, 1.947, 1.965]}, "(0/-2)_between_different_centres_above_the_valence_band_eV": [1.877, 1.838, 1.797]}, "biaxial_strain_on_(0 0 1)": {"strain_%": [-2.0, -1.0, 0.0, 1.0, 2.0], "stress_GPa": [-7.17, -3.62, 0.0, 3.62, 7.17], "volume_change_per_unit_strain": 1.39, "band_gap_eV": [4.386, 4.293, 4.19, 4.038, 3.861], "rise_of_the_valence_top_beyond_its_mean_slope_meV": [-2, -1, 0, 41, 98], "charge_0": {"change_in_formation_energy_meV": [34, 14, 0, -12, -27], "mean_distance_from_Hf_to_its_6_nearest_O_Å": [2.047, 2.056, 2.065, 2.074, 2.084], "mean_distance_from_an_empty_site_of_Ga_to_its_neighbours_Å": [1.893, 1.901, 1.91, 1.92, 1.929]}, "charge_-2": {"change_in_formation_energy_meV": [40, 38, 0, -154, -375], "mean_distance_from_Hf_to_its_6_nearest_O_Å": [2.053, 2.058, 2.064, 2.07, 2.076], "mean_distance_from_an_empty_site_of_Ga_to_its_neighbours_Å": [1.918, 1.931, 1.947, 1.962, 1.979]}, "(0/-2)_between_different_centres_above_the_valence_band_eV": [1.841, 1.85, 1.838, 1.767, 1.664]}, "uniaxial_stress_along_[1 0 0]": {"strain_%": [-1.0, 0.0, 1.0], "stress_GPa": [-1.6, 0.0, 1.59], "volume_change_per_unit_strain": 0.39, "band_gap_eV": [4.221, 4.19, 4.157], "charge_0": {"change_in_formation_energy_meV": [28, 0, -19], "mean_distance_from_Hf_to_its_6_nearest_O_Å": [2.062, 2.065, 2.068], "mean_distance_from_an_empty_site_of_Ga_to_its_neighbours_Å": [1.91, 1.91, 1.911]}, "charge_-2": {"change_in_formation_energy_meV": [82, 0, -96], "mean_distance_from_Hf_to_its_6_nearest_O_Å": [2.064, 2.064, 2.064], "mean_distance_from_an_empty_site_of_Ga_to_its_neighbours_Å": [1.943, 1.947, 1.95]}, "(0/-2)_between_different_centres_above_the_valence_band_eV": [1.865, 1.838, 1.799]}}, "run_times": ["HSE06 relaxation and search for lower states of the perfect supercell, in the DFT code (170 atoms): 29 s on one H200.", "HSE06 relaxation and search for lower states, in the DFT code, 2 runs (169 atoms): 31 to 45 s each on one H100.", "HSE06 relaxations and searches for lower states under strain of the perfect supercell, in the DFT code, 2 runs (170 atoms): 53 to 57 s each on one H200.", "HSE06 relaxations and searches for lower states under strain of the perfect supercell, in the DFT code (170 atoms): 91 s on one H100.", "HSE06 relaxations and searches for lower states under strain, in the DFT code, 2 runs (169 atoms): 208 to 274 s each on one H100.", "DD-r²SCAN relaxation and search for lower states of the perfect supercell, in the DFT code (170 atoms): 42 s on one H200.", "DD-r²SCAN relaxation and search for lower states, in the DFT code, 2 runs (169 atoms): 43 to 72 s each on one H100.", "r²SCAN relaxation and search for lower states of the perfect supercell, in the DFT code (170 atoms): 139 s on 8 vCPUs (AMD EPYC).", "r²SCAN relaxation and search for lower states, in the DFT code, 2 runs (169 atoms): 296 to 554 s each on 8 vCPUs (AMD EPYC 9755)."]}